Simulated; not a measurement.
{"material": "P4/nmm LaSF(001) on F-43m GaN(100)", "family": "junctions of semiconductors and insulators", "design": {"substrate": "GaN F-43m", "film": "LaSF", "fit": 1}, "method": "One abrupt interface between two stoichiometric slabs in vacuum, at 0 K, with the film strained to the substrate. Indices are on the axes of each space group's standard setting. Each crystal was relaxed beforehand in r²SCAN+rVV10 in VASP. The learned potential PET-MAD ranked its faces and endings, and with D3 chose the arrangement, and but for magnetic metals and some other magnets set the film's thinning and inner displacements and each slab's far face, which DFT holds as they are. r²SCAN+rVV10 in our DFT code (PAW, 480 eV, dipole correction) relaxed up to 6 Å on each side of the interface, and the same atoms of each slab alone, for up to three pairs of endings. The values are those of the pair with the highest work of separation less the cost of its two cuts, which is the potential's less what the bare slabs gain in DFT. Band edges are those of the unstrained bulk crystals in HSE06, plus any spin–orbit shift from r²SCAN in VASP, lined up by the atoms' potentials in each slab's middle, and followed to the interface along any field there.", "check_against_measurements": {"summary": "The valence offsets were compared with published measurements on 103 pairs, whatever face was measured, and the conduction offsets on 40, many of them derived from measured gaps. They were 0.91 and 0.93 eV off (root mean square). Half of the valence offsets were within 0.38 eV, but 19 missed by over 1 eV, and the worst by 3.9 eV. Sorted afterwards, those with a face that is said to be made neutral by a partly filled plane, or with a warning of a field, did no better than predicting no change, and those with a gap of over 6 eV were about 1.2 eV off. The work and the dipole are unchecked. About a fifth of the library was added after this comparison: most of its magnets, ordered alloys and semimetals, every crystal of over 24 atoms, and those with Pr, Nd or a noble gas.", "properties": {"valence offset": {"bar": "missed, with a mean error in a change of 0.92 eV, against a bar of 0.35 and 1.76 for predicting no change", "least_change_taken_as_resolved": "0.95 eV"}, "conduction offset": {"bar": "missed, with a mean error in a change of 0.70 eV, against a bar of 0.35 and 1.42 for predicting no change", "least_change_taken_as_resolved": "0.95 eV"}}}, "known_limit": "Our DFT code often warns that a k-mesh, which is shifted off Γ, lacks the crystal's symmetry. For 107 bulk crystals with that warning, the HSE06 gaps were within 0.1 eV of VASP's. Its effect on the slabs is untested.", "warnings": ["Nothing tests how far the two crystals would react in time, or whether this interface could be grown. Other faces, endings or oxygen contents can give very different values."], "caution": "Some of these results are doubtful; see the notes after them.", "substrate": {"formula": "GaN", "space_group": "F-43m", "lattice_lengths_A": [4.497, 4.497, 4.497], "face": "(100)", "cells_in_the_ending": 2, "outer_planes_before_relaxing": "N, Ga₂ at 1.1 Å, N₂ at 2.2 Å", "on_the_relaxed_bare_face": "each element's outermost atom lies at a depth of 0.0 Å for N and 1.2 Å for Ga", "hse06_gap_eV": 3.0, "r2scan_rvv10_gap_without_spin_orbit_coupling_eV": 2.14, "spin_orbit_coupling_included": true, "bare_ionisation_energy_eV": 9.24, "bare_electron_affinity_eV": 6.23}, "film": {"formula": "LaSF", "space_group": "P4/nmm", "lattice_lengths_A": [4.039, 4.039, 6.932], "face": "(001)", "cells_in_the_ending": 1, "outer_planes_before_relaxing": "S, La at 0.8 Å, F₂ at 2.4 Å", "on_the_relaxed_bare_face": "each element's outermost atom lies at a depth of 0.0 Å for S, 0.9 Å for La and 2.5 Å for F", "note": "The lattice lengths are the unstrained crystal's, and the bare levels the strained film's.", "hse06_gap_eV": 2.35, "r2scan_rvv10_gap_without_spin_orbit_coupling_eV": 1.82, "spin_orbit_coupling_included": true, "bare_ionisation_energy_eV": 7.02, "bare_electron_affinity_eV": 4.67}, "fit": "5 cells of LaSF(001) on 8 of GaN(100), with [2-10] along [001], in 80.9 Å² and 234 atoms; the film is strained by −0.4% and −0.4% in the plane and +0.5% along its normal", "values": {"valence_offset_eV": -0.12, "conduction_offset_eV": -0.77, "work_of_separation_J_per_m2": 2.05, "shortest_distance_across_A": 1.69, "interface_dipole_eV": -2.34, "alignment": "between types I and II, as the two valence edges are nearly level"}, "standard_errors": {}, "definitions": {"valence_offset_eV": "The film's valence edge less the substrate's.", "conduction_offset_eV": "The film's conduction edge less the substrate's.", "work_of_separation_J_per_m2": "The energy to part the interface into two relaxed slabs, with the film still strained.", "shortest_distance_across_A": "The shortest distance between an atom of the substrate and one of the film.", "interface_dipole_eV": "How far joining raises the film's levels against the substrate's, from where a common vacuum level puts them."}, "search": ["the learned potential PET-MAD, with D3's dispersion, relaxed 32 placings of 2 pairs of endings, and has a work of separation of 1.93 J/m² for this one", "GaN(100) is made neutral by a partly filled outer plane, and ends, before relaxing and in 2 cells of its face, in N, Ga₂ at 1.1 Å, N₂ at 2.2 Å", "LaSF ends, before relaxing and in one cell of its face, in S, La at 0.8 Å, F₂ at 2.4 Å"], "other_endings": ["in the same DFT with GaN ending in Ga, N₂ at 1.1 Å, Ga₂ at 2.2 Å, which ranks 1.06 J/m² behind: valence offset −1.79 eV, conduction offset −2.44 eV, dipole −0.21 eV and work of separation 0.62 J/m², with a bare ionisation energy of 5.44 eV for GaN and S–Ga nearest across (its joined cell's furthest atom, of Ga, moved 0.50 Å; less sure, for a field in a slab and charge in r²SCAN's own bands)"], "bonding": "shortest distance across 1.69 Å (S–N, the film's atom first); contacts within 1.17 times their covalent radii and 0.7 Å of both atoms' shortest: S–N 1.2 per nm² at 1.69 Å, La–N 6.2 per nm² at 2.15–2.75 Å, S–Ga 7.4 per nm² at 2.23–2.44 Å", "structure": {"cell_A": [[6.359, 6.359, 0.0], [-6.359, 6.359, 0.0], [0.0, 0.0, 53.76]], "symbols": "N Ga Ga N N Ga Ga N N Ga Ga N N Ga Ga N N Ga Ga N N Ga Ga N N Ga Ga N N Ga Ga N N Ga Ga N N Ga Ga N N Ga Ga N N Ga Ga N N Ga Ga N N Ga Ga N N Ga Ga N N Ga Ga N N Ga Ga N N Ga Ga N N Ga Ga N N Ga Ga N N Ga Ga N N Ga Ga N N Ga Ga N N Ga Ga N N Ga Ga N N Ga Ga N N Ga Ga N N Ga Ga N N Ga Ga N N Ga Ga N N Ga Ga N N Ga Ga N N Ga Ga N N Ga Ga N N Ga Ga N N Ga Ga N S La F F La S S La F F La S S La F F La S S La F F La S S La F F La S S La F F La S S La F F La S S La F F La S S La F F La S S La F F La S S La F F La S S La F F La S S La F F La S S La F F La S S La F F La S", "substrate_atoms": 144, "positions_from_the_learned_potential_A": [[-0.06, 1.59, 6.67], [-3.17, 3.44, 7.88], [0.01, 2.92, 7.88], [1.59, 3.18, 8.99], [-1.59, 3.18, 8.99], [-4.75, 7.95, 10.12], [1.57, 4.77, 10.12], [-0.0, 1.59, 11.23], [0.0, 4.77, 11.24], [3.18, 3.18, 12.36], [-0.0, 3.18, 12.36], [1.59, 3.18, 13.48], [-1.59, 3.18, 13.48], [-1.59, 4.77, 14.61], [-1.59, 1.59, 14.61], [-0.0, 1.59, 15.73], [-0.0, 4.77, 15.73], [-3.18, 3.18, 16.86], [0.0, 3.18, 16.86], [1.59, 3.18, 17.98], [-1.59, 3.18, 17.98], [1.59, 1.59, 19.1], [1.59, 4.77, 19.1], [0.0, 1.59, 20.23], [-0.0, 4.77, 20.23], [-3.17, 3.18, 21.34], [-0.0, 3.18, 21.35], [1.6, 3.19, 22.47], [-1.59, 3.17, 22.49], [-1.6, 4.78, 23.59], [4.75, 7.93, 23.62], [0.02, 1.58, 24.72], [0.01, 4.78, 24.71], [-6.19, 6.35, 25.82], [-0.23, 3.19, 25.78], [-1.78, 3.17, 26.79], [-3.24, 4.77, 6.67], [0.01, 0.26, 7.88], [-3.17, 6.1, 7.88], [-1.59, 6.36, 8.99], [-4.77, 6.36, 8.99], [-1.57, 4.77, 10.12], [-1.61, 7.95, 10.12], [-3.18, 4.77, 11.23], [-3.18, 7.95, 11.24], [-0.0, 6.36, 12.36], [-3.18, 6.36, 12.36], [-1.59, 6.36, 13.48], [-4.77, 6.36, 13.48], [1.59, 1.59, 14.61], [-4.77, 4.77, 14.61], [-3.18, 4.77, 15.73], [-3.18, 7.95, 15.73], [-6.36, 6.36, 16.86], [-3.18, 6.36, 16.86], [-1.59, 6.36, 17.98], [-4.77, 6.36, 17.98], [-1.59, 4.77, 19.1], [-1.59, 7.95, 19.1], [-3.18, 4.77, 20.23], [-3.18, 7.95, 20.23], [6.35, 6.36, 21.34], [-3.17, 6.36, 21.34], [-1.59, 6.36, 22.46], [-4.77, 6.39, 22.44], [1.59, 1.61, 23.57], [1.58, 11.14, 23.51], [-3.22, 4.77, 24.64], [-3.19, 7.94, 24.73], [2.95, 9.55, 25.84], [-3.35, 6.29, 25.78], [-4.75, 6.19, 27.1], [3.12, 4.77, 6.67], [0.01, 6.62, 7.88], [3.18, 6.1, 7.88], [4.77, 6.36, 8.99], [1.59, 6.36, 8.99], [-1.57, 11.13, 10.12], [4.75, 7.95, 10.12], [3.18, 4.77, 11.23], [3.18, 7.95, 11.24], [6.36, 6.36, 12.36], [3.18, 6.36, 12.36], [4.77, 6.36, 13.48], [1.59, 6.36, 13.48], [1.59, 7.95, 14.61], [1.59, 4.77, 14.61], [3.18, 4.77, 15.73], [3.18, 7.95, 15.73], [0.0, 6.36, 16.86], [3.18, 6.36, 16.86], [4.77, 6.36, 17.98], [1.59, 6.36, 17.98], [4.77, 4.77, 19.1], [4.77, 7.95, 19.1], [3.18, 4.77, 20.23], [3.18, 7.95, 20.23], [-0.0, 6.36, 21.34], [3.19, 6.36, 21.34], [4.77, 6.36, 22.47], [1.6, 6.33, 22.44], [1.6, 7.92, 23.54], [1.6, 4.77, 23.59], [3.19, 4.82, 24.76], [3.15, 7.91, 24.71], [-3.03, 9.56, 25.78], [3.03, 6.43, 25.93], [1.57, 6.39, 27.18], [-0.06, 7.95, 6.67], [3.18, 3.44, 7.88], [0.01, 9.28, 7.88], [1.59, 9.54, 8.99], [-1.59, 9.54, 8.99], [1.61, 7.95, 10.12], [1.57, 11.13, 10.12], [-0.0, 7.95, 11.23], [0.0, 11.13, 11.24], [3.18, 9.54, 12.36], [-0.0, 9.54, 12.36], [1.59, 9.54, 13.48], [-1.59, 9.54, 13.48], [-1.59, 11.13, 14.61], [-1.59, 7.95, 14.61], [-0.0, 7.95, 15.73], [-0.0, 11.13, 15.73], [-3.18, 9.54, 16.86], [-0.0, 9.54, 16.86], [1.59, 9.54, 17.98], [-1.59, 9.54, 17.98], [1.59, 7.95, 19.1], [1.59, 11.13, 19.1], [-0.0, 7.95, 20.23], [-0.0, 11.13, 20.23], [-3.17, 9.54, 21.35], [-0.01, 9.54, 21.35], [1.59, 9.52, 22.45], [-1.59, 9.54, 22.5], [4.78, 4.79, 23.61], [-1.57, 7.93, 23.61], [0.03, 7.9, 24.69], [0.02, 11.15, 24.68], [0.16, 6.34, 25.86], [0.33, 9.51, 25.78], [-1.37, 9.61, 26.74], [3.48, 5.34, 47.09], [6.03, 6.6, 46.19], [4.12, 7.24, 44.57], [-0.97, 11.05, 44.57], [3.48, 5.32, 42.95], [6.03, 6.6, 42.12], [3.48, 5.33, 40.02], [6.03, 6.6, 39.19], [4.12, 7.23, 37.59], [-0.97, 11.05, 37.59], [3.48, 5.33, 35.99], [6.03, 6.6, 35.15], [3.48, 5.33, 33.05], [6.0, 6.58, 32.21], [4.3, 7.11, 30.62], [-0.99, 11.11, 30.56], [3.28, 5.29, 29.09], [4.94, 6.56, 27.42], [0.94, 10.42, 47.09], [-2.88, 5.33, 46.19], [-4.78, 5.96, 44.57], [2.85, 9.78, 44.57], [0.94, 10.41, 42.95], [-2.88, 5.33, 42.12], [0.94, 10.41, 40.02], [-2.88, 5.33, 39.19], [-4.78, 5.96, 37.59], [2.85, 9.78, 37.59], [0.94, 10.41, 35.99], [-2.88, 5.33, 35.15], [0.94, 10.41, 33.05], [-2.83, 5.39, 32.19], [-5.07, 6.1, 30.49], [-3.15, 4.95, 29.61], [0.89, 10.83, 28.64], [-1.68, 6.16, 27.25], [-4.15, 7.88, 47.09], [-1.6, 9.15, 46.19], [2.85, 3.42, 44.57], [-2.24, 7.23, 44.57], [-4.15, 7.87, 42.95], [-1.6, 9.14, 42.12], [-4.15, 7.87, 40.02], [-1.6, 9.14, 39.19], [2.85, 3.42, 37.59], [-2.24, 7.23, 37.59], [-4.15, 7.87, 35.99], [-1.6, 9.14, 35.15], [-4.15, 7.87, 33.05], [-1.63, 9.19, 32.27], [2.82, 3.39, 30.58], [-2.16, 7.23, 30.63], [-3.87, 7.56, 28.94], [-1.5, 9.28, 28.37], [-0.33, 6.61, 47.09], [2.21, 7.87, 46.19], [0.31, 8.51, 44.57], [1.58, 5.96, 44.57], [-0.34, 6.6, 42.95], [2.21, 7.87, 42.12], [-0.33, 6.6, 40.02], [2.21, 7.87, 39.19], [0.3, 8.51, 37.59], [1.58, 5.96, 37.59], [-0.33, 6.6, 35.99], [2.21, 7.87, 35.15], [-0.33, 6.6, 33.05], [2.19, 7.86, 32.26], [0.1, 8.52, 30.88], [1.64, 5.88, 30.71], [0.1, 6.91, 29.08], [2.32, 8.55, 29.34], [-1.6, 2.79, 47.09], [0.94, 4.06, 46.19], [-0.97, 4.69, 44.57], [0.31, 2.15, 44.57], [-1.61, 2.78, 42.95], [0.94, 4.05, 42.12], [-1.6, 2.78, 40.02], [0.94, 4.06, 39.19], [-0.97, 4.69, 37.59], [0.3, 2.15, 37.59], [-1.6, 2.78, 35.99], [0.94, 4.05, 35.15], [-1.6, 2.78, 33.05], [0.94, 4.0, 32.25], [-0.65, 4.79, 30.46], [0.44, 2.18, 30.38], [-1.49, 2.99, 28.93], [1.58, 3.3, 27.36]], "relaxed_positions_A": [[-0.06, 1.59, 6.67], [-3.17, 3.44, 7.88], [0.01, 2.92, 7.88], [1.59, 3.18, 8.99], [-1.59, 3.18, 8.99], [-4.75, 7.95, 10.12], [1.57, 4.77, 10.12], [-0.0, 1.59, 11.23], [0.0, 4.77, 11.24], [3.18, 3.18, 12.36], [0.0, 3.18, 12.36], [1.59, 3.18, 13.48], [-1.59, 3.18, 13.48], [-1.59, 4.77, 14.61], [-1.59, 1.59, 14.61], [0.0, 1.59, 15.73], [0.0, 4.77, 15.73], [-3.18, 3.18, 16.86], [0.0, 3.18, 16.86], [1.59, 3.18, 17.98], [-1.59, 3.18, 17.98], [1.59, 1.59, 19.1], [1.59, 4.77, 19.1], [0.0, 1.59, 20.23], [0.0, 4.77, 20.23], [-3.17, 3.18, 21.35], [-0.0, 3.18, 21.36], [1.6, 3.19, 22.47], [-1.59, 3.17, 22.49], [-1.6, 4.78, 23.6], [4.75, 7.93, 23.62], [0.02, 1.58, 24.73], [0.01, 4.78, 24.71], [-6.18, 6.35, 25.83], [-0.25, 3.19, 25.79], [-1.8, 3.19, 26.8], [-3.24, 4.77, 6.67], [0.01, 0.26, 7.88], [-3.17, 6.1, 7.88], [-1.59, 6.36, 8.99], [-4.77, 6.36, 8.99], [-1.57, 4.77, 10.12], [-1.61, 7.95, 10.12], [-3.18, 4.77, 11.23], [-3.18, 7.95, 11.24], [0.0, 6.36, 12.36], [-3.18, 6.36, 12.36], [-1.59, 6.36, 13.48], [-4.77, 6.36, 13.48], [1.59, 1.59, 14.61], [-4.77, 4.77, 14.61], [-3.18, 4.77, 15.73], [-3.18, 7.95, 15.73], [-6.36, 6.36, 16.86], [-3.18, 6.36, 16.86], [-1.59, 6.36, 17.98], [-4.77, 6.36, 17.98], [-1.59, 4.77, 19.1], [-1.59, 7.95, 19.1], [-3.18, 4.77, 20.23], [-3.18, 7.95, 20.23], [6.35, 6.37, 21.34], [-3.18, 6.36, 21.34], [-1.59, 6.36, 22.47], [-4.77, 6.39, 22.44], [1.59, 1.61, 23.58], [1.58, 11.14, 23.52], [-3.23, 4.78, 24.63], [-3.2, 7.94, 24.74], [2.94, 9.55, 25.84], [-3.35, 6.29, 25.79], [-4.75, 6.18, 27.1], [3.12, 4.77, 6.67], [0.01, 6.62, 7.88], [3.18, 6.1, 7.88], [4.77, 6.36, 8.99], [1.59, 6.36, 8.99], [-1.57, 11.13, 10.12], [4.75, 7.95, 10.12], [3.18, 4.77, 11.23], [3.18, 7.95, 11.24], [6.36, 6.36, 12.36], [3.18, 6.36, 12.36], [4.77, 6.36, 13.48], [1.59, 6.36, 13.48], [1.59, 7.95, 14.61], [1.59, 4.77, 14.61], [3.18, 4.77, 15.73], [3.18, 7.95, 15.73], [0.0, 6.36, 16.86], [3.18, 6.36, 16.86], [4.77, 6.36, 17.98], [1.59, 6.36, 17.98], [4.77, 4.77, 19.1], [4.77, 7.95, 19.1], [3.18, 4.77, 20.23], [3.18, 7.95, 20.23], [-0.0, 6.36, 21.35], [3.18, 6.36, 21.34], [4.77, 6.36, 22.47], [1.59, 6.33, 22.44], [1.6, 7.91, 23.55], [1.6, 4.77, 23.6], [3.18, 4.82, 24.76], [3.15, 7.91, 24.71], [-3.03, 9.56, 25.79], [3.03, 6.43, 25.94], [1.59, 6.37, 27.19], [-0.06, 7.95, 6.67], [3.18, 3.44, 7.88], [0.01, 9.28, 7.88], [1.59, 9.54, 8.99], [-1.59, 9.54, 8.99], [1.61, 7.95, 10.12], [1.57, 11.13, 10.12], [-0.0, 7.95, 11.23], [0.0, 11.13, 11.24], [3.18, 9.54, 12.36], [0.0, 9.54, 12.36], [1.59, 9.54, 13.48], [-1.59, 9.54, 13.48], [-1.59, 11.13, 14.61], [-1.59, 7.95, 14.61], [0.0, 7.95, 15.73], [0.0, 11.13, 15.73], [-3.18, 9.54, 16.86], [0.0, 9.54, 16.86], [1.59, 9.54, 17.98], [-1.59, 9.54, 17.98], [1.59, 7.95, 19.1], [1.59, 11.13, 19.1], [0.0, 7.95, 20.23], [0.0, 11.13, 20.23], [-3.17, 9.54, 21.35], [-0.01, 9.54, 21.35], [1.59, 9.52, 22.45], [-1.59, 9.54, 22.5], [4.78, 4.8, 23.61], [-1.57, 7.93, 23.62], [0.04, 7.89, 24.7], [0.02, 11.15, 24.68], [0.18, 6.33, 25.88], [0.32, 9.52, 25.78], [-1.38, 9.65, 26.76], [3.49, 5.34, 47.1], [6.03, 6.6, 46.19], [4.13, 7.24, 44.57], [-0.96, 11.05, 44.57], [3.49, 5.32, 42.96], [6.03, 6.6, 42.13], [3.49, 5.33, 40.02], [6.03, 6.6, 39.19], [4.13, 7.23, 37.59], [-0.96, 11.05, 37.59], [3.49, 5.33, 35.99], [6.03, 6.6, 35.16], [3.49, 5.33, 33.05], [6.0, 6.59, 32.21], [4.29, 7.1, 30.63], [-0.98, 11.11, 30.58], [3.28, 5.28, 29.07], [4.96, 6.58, 27.44], [0.95, 10.42, 47.1], [-2.87, 5.33, 46.19], [-4.77, 5.96, 44.57], [2.86, 9.78, 44.57], [0.94, 10.41, 42.96], [-2.87, 5.33, 42.13], [0.95, 10.41, 40.02], [-2.87, 5.33, 39.19], [-4.78, 5.96, 37.59], [2.85, 9.78, 37.59], [0.95, 10.41, 35.99], [-2.87, 5.33, 35.16], [0.95, 10.41, 33.05], [-2.83, 5.38, 32.18], [-5.08, 6.11, 30.5], [-3.15, 4.96, 29.63], [0.87, 10.84, 28.67], [-1.68, 6.19, 27.26], [-4.14, 7.88, 47.1], [-1.6, 9.15, 46.19], [2.86, 3.42, 44.57], [-2.23, 7.23, 44.57], [-4.14, 7.87, 42.96], [-1.6, 9.14, 42.13], [-4.14, 7.87, 40.02], [-1.6, 9.14, 39.19], [2.85, 3.42, 37.59], [-2.23, 7.23, 37.59], [-4.14, 7.87, 35.99], [-1.6, 9.14, 35.16], [-4.14, 7.87, 33.05], [-1.62, 9.19, 32.26], [2.83, 3.38, 30.59], [-2.16, 7.23, 30.65], [-3.85, 7.55, 28.97], [-1.49, 9.26, 28.4], [-0.32, 6.61, 47.1], [2.22, 7.87, 46.19], [0.31, 8.51, 44.57], [1.58, 5.96, 44.57], [-0.33, 6.6, 42.96], [2.22, 7.87, 42.13], [-0.33, 6.6, 40.02], [2.22, 7.87, 39.19], [0.31, 8.51, 37.59], [1.58, 5.96, 37.59], [-0.33, 6.6, 35.99], [2.22, 7.87, 35.16], [-0.33, 6.6, 33.05], [2.2, 7.86, 32.23], [0.11, 8.52, 30.88], [1.65, 5.87, 30.71], [0.11, 6.9, 29.09], [2.32, 8.55, 29.32], [-1.6, 2.79, 47.1], [0.95, 4.06, 46.19], [-0.96, 4.69, 44.57], [0.31, 2.15, 44.57], [-1.6, 2.78, 42.96], [0.95, 4.05, 42.13], [-1.6, 2.78, 40.02], [0.95, 4.06, 39.19], [-0.96, 4.69, 37.59], [0.31, 2.15, 37.59], [-1.6, 2.78, 35.99], [0.95, 4.05, 35.16], [-1.6, 2.78, 33.05], [0.95, 4.0, 32.24], [-0.66, 4.8, 30.48], [0.44, 2.19, 30.4], [-1.47, 3.0, 28.92], [1.57, 3.28, 27.39]], "largest_force_eV_per_A": 0.078}, "notes_on_the_results": {"warnings": ["Alone, the slab of GaN has states deep in its gap, as a face that isn't fully reconstructed does. Its bare levels, the dipole and the work may therefore be far from a real surface's, and so may the line-up where the crystals hardly bond.", "The joined cell has rearranged, moving an atom of F in LaSF by 1.9 Å, and another search could end elsewhere."]}, "run_times": ["structure search with the learned potential PET-MAD and D3 (234 atoms): 446 s on 16 vCPUs (Intel Xeon).", "r²SCAN+rVV10 potentials and edges of a bulk crystal in our DFT code, 2 runs (2 to 6 atoms): 6 to 9 s each on 16 vCPUs (AMD EPYC, Intel Xeon).", "HSE06 band edges of a bulk crystal in our DFT code, 2 runs (2 to 6 atoms): 4 to 19 s each on 16 vCPUs (AMD EPYC, Intel Xeon).", "r²SCAN+rVV10 relaxation of a slab in our DFT code, 5 runs (90 to 234 atoms): 59 to 595 s each on 16 vCPUs (AMD EPYC, Intel Xeon).", "r²SCAN+rVV10 single point of a slab in our DFT code, 2 runs (234 atoms): 289 to 488 s each on 60 vCPUs (AMD EPYC, Intel Xeon).", "r²SCAN+rVV10 single point of a slab in our DFT code, 3 runs (90 to 144 atoms): 87 to 389 s each on 16 vCPUs (AMD EPYC, Intel Xeon)."]}